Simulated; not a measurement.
{"series": "A film of polar (Pca2₁) HfO₂ (001), 8 cation planes thick, at the polar bulk's lattice, between Pt(110) electrodes, polarised upwards, with one O moved from the film's outermost layer into the electrode", "what_changes": "the defect's depth, from the bottom", "about": "These values are gathered from the members' own records, and the series may have further members that aren't given here. A pair of members is compared in the methods that have both. The methods disagree on it if two put it in opposite orders, each by more than any stated margin, and it's otherwise too close to tell if one is within that margin. Signs are counted likewise. A percentage is null where the mean size is within the margin. Agreement between methods doesn't show that they're right.", "quantities": [{"quantity": "the energy to make the defect, in eV", "methods_and_checks": ["Each is a shorted, periodic stack at 0 K, relaxed in r²SCAN+rVV10 in VASP from one domain, with interfaces that the learned potential PET-MAD proposed. The other methods are single points on that structure. The electrodes are strained onto the film, by amounts and in cells that can differ between members. An alloy is one ordered arrangement. A stack with an electrode of pure Fe, Co or Ni has collinear spin, and any other has no spin, even if it's magnetic. A defect can trade electrons with the electrodes, and a charged one is then a sheet of charge, which can cost more than a dilute one would. Against measurements of which electrode takes more oxygen from Hf₀.₅Zr₀.₅O₂, three of four pairs are in the right order, which just misses our mark. TiN rightly comes before RuO₂, Mo and Pt, but W wrongly comes after Pt, by 0.3 eV (9%). Faces of nearly the same energy can have very different barriers, and the search can miss a lower one. Between HfO₂, Hf₀.₅Zr₀.₅O₂ and ZrO₂ on one electrode, beyond the usual shift between those films, 30% of the barriers differed by over 0.25 eV (14% of their mean), and the worst by 2.5 eV, which can reverse the change on switching. So such a difference may come from the face that was found, and not from the film or electrode."], "members": [{"member": "at the bottom face", "note": "There is one in 79 Å², and the emptied site is -1.3 Å above the bottom cation plane and the atom is -3.9 Å above the bottom cation plane. It has doubts on a distorted electrode, large moves of the atoms near its defect and a change in the film itself.", "r²SCAN+rVV10": 2.7, "PBEsol": 3.12, "LDA": 3.14, "RPBE": 2.73}, {"member": "at the top face", "note": "There is one in 79 Å², and the emptied site is 17.7 Å above the bottom cation plane and the atom is 21.3 Å above the bottom cation plane. It has doubts on a distorted electrode and large moves of the atoms near its defect.", "r²SCAN+rVV10": 3.77, "PBEsol": 3.76, "LDA": 3.74, "RPBE": 3.72}], "agreement": {"margin": 0.05, "all methods": {"on_each_member's_sign": {"agree": 2, "disagree": 0}, "on_each_pair's_order": {"agree": 1, "disagree": 0}}, "PBEsol against r²SCAN+rVV10": {"on_each_member's_sign": {"agree": 2, "disagree": 0}, "on_each_pair's_order": {"agree": 1, "disagree": 0}, "mean_difference": 0.205, "mean_absolute_difference_as_percent_of_the_mean_size": 6.6, "mean_absolute_difference_in_changes_between_members_as_percent_of_their_mean_size": 40.2}, "LDA against r²SCAN+rVV10": {"on_each_member's_sign": {"agree": 2, "disagree": 0}, "on_each_pair's_order": {"agree": 1, "disagree": 0}, "mean_difference": 0.205, "mean_absolute_difference_as_percent_of_the_mean_size": 7.3, "mean_absolute_difference_in_changes_between_members_as_percent_of_their_mean_size": 43.9}, "RPBE against r²SCAN+rVV10": {"on_each_member's_sign": {"agree": 2, "disagree": 0}, "on_each_pair's_order": {"agree": 1, "disagree": 0}, "mean_difference": -0.01, "mean_absolute_difference_as_percent_of_the_mean_size": 1.2, "mean_absolute_difference_in_changes_between_members_as_percent_of_their_mean_size": 7.5}}}]}